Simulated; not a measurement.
{"formula": "La3Rh3Te4", "space_group": "I-43d", "property": "plasma frequency and Fermi velocity", "method": {"name": "r²SCAN", "program": "The DFT code and BoltzTraP2 26.3.1", "known_error": "In our tests on 28 metals, its plasma frequencies missed the measured ones by 13% in the median and were mostly too high, most of all in the magnets Fe and FeSn, at 1.7 and 2.6 times the measured."}, "notes": ["BoltzTraP2 interpolated the bands from 286 irreducible k-points. The sums over the Fermi surface are at 300 K, without spin–orbit coupling. The plasma frequency is Drude's, unscreened. All electrons are taken to have one mean free path λ, which isn't calculated. Correlations that make electrons heavier are left out."], "caution": "The crystal's structure or ground state is in some doubt; see the notes after the results.", "structure": {"cell": {"a": 9.968}, "sites": [["La", "12a", 0.375, 0, 0.25], ["Rh", "12b", 0.875, 0, 0.25], ["Te", "16c", 0.0781, 0.0781, 0.0781]], "relaxed_in": "r²SCAN", "starting_structure": "a guess, made by putting other elements into another crystal's structure, and relaxing or resizing it with learned potentials"}, "values": {"plasma_frequency_eV": 1.15, "rms_fermi_velocity_1e5_m_per_s": 1.0, "resistivity_times_mean_free_path_1e-16_ohm_m2": 41.4}, "ground_state": {"method": "r²SCAN", "program": "dft", "energy_above_hull_meV_per_atom": 54, "magnetic_order": "none", "kind_of_order_is_decided_in_this_method": false}, "notes_on_the_results": {"notes": ["On their own k-mesh, these sums have 1.26 states per eV and atom at the Fermi level.", "The remaining notes are on the crystal's structure and ground state.", "The magnetic order is undecided, since the lowest states are too close to rank with confidence."]}, "run_times": {"this_property": ["r²SCAN single point with band energies, 9 runs (20 atoms, 5×5×5 k-mesh): from 16 s (bands at 16 k-points) to 6.4 min (bands at 320 k-points) on 16 vCPUs (Intel Xeon), summing to 28 min.", "BoltzTraP2, band interpolation and Boltzmann transport, 5 runs (20 atoms, 10 bands): from 2 s (16 irreducible k-points) to 7 s (286 irreducible k-points) on 4 vCPUs, summing to 18 s.", "Together these used 7.4 vCPU-hours."]}}